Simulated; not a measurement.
{"subject": "Diffusion of Ge in place of Si, with one Si vacancy, at charge 0, along the Σ19 (331)[1-10] symmetric tilt boundary of Si (diamond)", "series": ["Vacancies, alone or with a guest, diffusing along the Σ19 (331)[1-10] symmetric tilt boundary of Si (diamond), in which the moving element or its charge changes", "Diffusion of Ge in place of Si, with one Si vacancy, at charge 0, along grain boundaries of Si (diamond), in which the boundary changes"], "method": "Plane-wave PAW r²SCAN, at a cutoff of 360 eV, with no spin–orbit coupling, zero-point energy, tunnelling or entropy. The periodic cell has 156 sites and one defect, 10.2 Å from its images. Its size is fixed, as are the atoms at its second boundary, 16.3 Å away. The perfect crystal's cell has 216 sites, and meshes that are about as dense. A learned potential proposed the defect's forms and the hops between them, some of several atoms at once, within about 4.5 Å of the boundary. An optimiser of ours then relaxed on r²SCAN's forces the forms that might be lowest, and the forms and saddles of the lowest routes, aiming at 0.03 eV/Å, on 5 k-points and with a Gaussian smearing of 0.01 eV. Those runs had no spin. It passed by those of the host's hops that the potential, corrected by the case's DFT results, put about 0.3 eV or more under their route's top. For some lesser hop it found only a path that stays under the route's top, and no saddle. Hops in which atoms pass from site to site in a ring round the cell were left out. Each relaxed hop was traced from end to end, in steps that move no atom by more than about 0.7 Å, so a short one may have no points but its ends and its top. No frequencies were calculated. Each energy is a single point on 5 k-points, with a search for lower electronic states, extrapolated from a smearing of 0.01 eV. In the hybrids that search is the program's lighter one. The other methods are such single points on r²SCAN's deciding structures, on 5 k-points, scaled to their own volume of Si: HSE06 (300 eV, lengths × 0.999), DD-PBE0 (300 eV, lengths × 1.0024) and PBEsol (300 eV, lengths × 0.9978). Lengths, charges and moments are r²SCAN's. DD-PBE0 is a dielectric-dependent hybrid, whose share of exact exchange, 0.085, is one over r²SCAN's electronic permittivity of the host. Levels are means over the k-points, counted from the perfect crystal's valence edge. One with little share near the defect is the host's. A route is a chain of hops that carries Ge on without end, at least partly along the named direction, and its migration barrier is its highest point over that defect's lowest form. A guest and its vacancy or extra atom travel together, within about half the cell's width, so routes on which they part are left out. Each migration barrier counts from the lowest state in its own cell, so where the boundary binds the mover it can have a higher one than the crystal and still carry more.", "known_errors": "In random cases with a gap, a second search, twice as hard and on another potential, changed the easiest direction's value by 0.14 eV on average (10% of the mean value), and by over 0.1 eV in 2 of 12, and the other direction's by 0.05 eV on average (3% of the mean value), and by over 0.1 eV in 1 of 10. In tests, mostly of metals' grain boundaries, a new search in a cell of about twice the area changed the easiest direction's value by 0.15 eV on average (8% of the mean value), and by over 0.1 eV in 7 of 12, and the other direction's by 0.13 eV on average (6% of the mean value), and by over 0.1 eV in 3 of 11. One ordered boundary or interface at 0 K isn't a real one, which is more disordered and has many routes.", "lab_check": "Too few measurements could be compared to pass or fail our migration barriers in semiconductors. The mean error of r²SCAN was 1.39 eV for 5 activation energies of guests in polycrystalline Si, two of them of one guest (51% of their size, with 4 of ours too low). A dopant's measured one includes the cost of forming the defect that carries it, which a migration barrier doesn't. Counted instead from the dopant on its site, as we did only afterwards, As's two values are 30 and 33% too low.", "clean_boundary": {"method": "r²SCAN", "crystal": "diamond", "sigma": 19, "disorientation_deg": 26.53, "energy_J_m2": 0.342, "excess_volume_A": 0.04, "work_of_separation_J_m2": 3.09, "roomiest_hole_radius_A": 2.69, "roomiest_hole_radius_in_the_bulk_A": 2.36, "repeat_in_coincidence_cells": 1, "found_by": "A search of 798 trials on interatomic potentials, ranked by the learned PET-MAD, varied the grains' slide, the boundary's number of atoms and its repeat, at the crystal's composition. r²SCAN relaxed the lowest candidates, and this is the lowest of those that ended soundly, or the simplest that ties with it."}, "gap_of_the_perfect_crystal_eV": {"r²SCAN": 0.77, "HSE06": 1.13, "DD-PBE0": 0.99, "PBEsol": 0.47}, "doubts": ["Some of these results are doubtful; see the notes after them."], "in_the_perfect_crystal": [{"defect": "Ge in place of Si, with one Si vacancy", "searched": {"PET-MAD": {"starts": 21, "forms": 9, "paths": 45}, "r²SCAN": {"forms": 5, "paths": 3, "further_tops_looked_at": 11}}, "forms": [{"form": "A", "Ge": {"neighbours_A": {"Si": [2.4, 2.4, 2.53]}, "next_atom_beyond_those_A": 3.11, "Voronoi_volume_A3": 23.1, "from_the_nearest_Si_site_A": 0.4, "Bader_charge_e": -0.2}, "emptiest_Si_site_before_it_was_emptied": {"neighbours_A": {"Si": [2.36, 2.36, 2.36, 2.36]}, "next_atom_beyond_those_A": 3.85, "Voronoi_volume_A3": 20.2}, "nearest_atom_to_that_site_now_A": 2.07, "Ge_to_that_A": 2.07, "levels": {"r²SCAN": {"highest_filled": {"eV": -0.03, "share_near_the_defect": 0.26}, "lowest_empty": {"eV": 0.55, "share_near_the_defect": 0.47}}, "HSE06": {"highest_filled": {"eV": 0.01, "share_near_the_defect": 0.29}, "lowest_empty": {"eV": 0.88, "share_near_the_defect": 0.49}}}, "over_the_lowest_form_eV": {"r²SCAN": 0.0}}, {"form": "B", "Ge": {"neighbours_A": {"Si": [2.39, 2.39, 2.4, 2.4]}, "next_atom_beyond_those_A": 3.79, "Voronoi_volume_A3": 20.9, "from_the_nearest_Si_site_A": 0.06, "Bader_charge_e": -0.38}, "emptiest_Si_site_before_it_was_emptied": {"neighbours_A": {"Si": [2.36, 2.36, 2.36, 2.36]}, "next_atom_beyond_those_A": 3.85, "Voronoi_volume_A3": 20.2}, "nearest_atom_to_that_site_now_A": 2.09, "Ge_to_that_A": 4.46, "levels": {"r²SCAN": {"highest_filled": {"eV": -0.06, "share_near_the_defect": 0.22}, "lowest_empty": {"eV": 0.59, "share_near_the_defect": 0.42}}}, "over_the_lowest_form_eV": {"r²SCAN": 0.2}}, {"form": "C", "Ge": {"neighbours_A": {"Si": [2.38, 2.39, 2.4, 2.4]}, "next_atom_beyond_those_A": 3.73, "Voronoi_volume_A3": 20.8, "from_the_nearest_Si_site_A": 0.05, "Bader_charge_e": -0.38}, "emptiest_Si_site_before_it_was_emptied": {"neighbours_A": {"Si": [2.36, 2.36, 2.36, 2.36]}, "next_atom_beyond_those_A": 3.85, "Voronoi_volume_A3": 20.2}, "nearest_atom_to_that_site_now_A": 2.05, "Ge_to_that_A": 3.84, "levels": {"r²SCAN": {"highest_filled": {"eV": -0.05, "share_near_the_defect": 0.23}, "lowest_empty": {"eV": 0.58, "share_near_the_defect": 0.4}}}, "over_the_lowest_form_eV": {"r²SCAN": 0.21}}], "main_hops": [{"hop": 1, "between_forms": ["A", "A"], "atoms_that_move_A": [["Ge", 1.76]], "Ge_at_the_top": {"neighbours_A": {"Si": [2.75, 2.76, 2.76, 2.77, 2.78, 2.79]}, "next_atom_beyond_those_A": 4.02, "Voronoi_volume_A3": 21.4, "Bader_charge_e": -0.03, "moment_muB": 0.04}, "levels": {"r²SCAN": {"highest_filled": {"eV": 0.14, "share_near_the_defect": 0.34}, "lowest_empty": {"eV": 0.4, "share_near_the_defect": 0.46}, "cell_moment_muB": 2.0}}, "top_over_its_two_ends_eV": {"r²SCAN": [0.3, 0.3]}, "top_over_the_lowest_form_eV": {"r²SCAN": 0.3}}, {"hop": 2, "between_forms": ["C", "B"], "atoms_that_move_A": [["Si", 1.84]], "Si_at_the_top": {"neighbours_A": {"Si": [2.67, 2.68, 2.68, 2.72, 2.75, 2.75]}, "next_atom_beyond_those_A": 4.0, "Voronoi_volume_A3": 20.2, "Bader_charge_e": 0.09, "moment_muB": 0.07}, "levels": {"r²SCAN": {"highest_filled": {"eV": 0.07, "share_near_the_defect": 0.33}, "lowest_empty": {"eV": 0.25, "share_near_the_defect": 0.47}, "cell_moment_muB": 2.0}, "HSE06": {"highest_filled": {"eV": 0.1, "share_near_the_defect": 0.35}, "lowest_empty": {"eV": 0.51, "share_near_the_defect": 0.5}, "cell_moment_muB": 2.0}}, "top_over_its_two_ends_eV": {"r²SCAN": [0.31, 0.32]}, "top_over_the_lowest_form_eV": {"r²SCAN": 0.52}}], "lowest_route_in_any_direction": {"hops_in_a_repeat": 10, "repeat_A": 3.85, "highest_hop": 2, "migration_barrier_eV": {"r²SCAN": 0.52, "HSE06": 0.61, "DD-PBE0": 0.57, "PBEsol": 0.34}}}], "at_the_boundary": [{"defect": "Ge in place of Si, with one Si vacancy", "searched": {"PET-MAD": {"starts": 120, "forms": 98, "paths": 255}, "r²SCAN": {"forms": 56, "paths": 49, "further_tops_looked_at": 63}}, "forms": [{"form": "A", "Ge": {"height_A": 1.24, "neighbours_A": {"Si": [2.34, 2.37, 2.37]}, "next_atom_beyond_those_A": 3.44, "Voronoi_volume_A3": 24.0, "from_the_nearest_Si_site_A": 0.06, "moment_muB": -0.31}, "emptiest_Si_site_before_it_was_emptied": {"height_A": 1.65, "neighbours_A": {"Si": [2.29, 2.32, 2.35, 2.35]}, "next_atom_beyond_those_A": 3.3, "Voronoi_volume_A3": 19.1}, "nearest_atom_to_that_site_now_A": 1.75, "Ge_to_that_A": 2.37, "levels": {"r²SCAN": {"highest_filled": {"eV": -0.01, "share_near_the_defect": 0.48}, "lowest_empty": {"eV": 0.7, "share_near_the_defect": 0.47}}, "HSE06": {"highest_filled": {"eV": 0.09, "share_near_the_defect": 0.52}, "lowest_empty": {"eV": 1.05, "share_near_the_defect": 0.48}}}, "over_the_lowest_form_eV": {"r²SCAN": 0.0}}, {"form": "B", "Ge": {"height_A": 3.11, "neighbours_A": {"Si": [2.43, 2.44, 2.53, 2.65]}, "next_atom_beyond_those_A": 3.56, "Voronoi_volume_A3": 21.8, "from_the_nearest_Si_site_A": 0.64, "moment_muB": -0.0}, "emptiest_Si_site_before_it_was_emptied": {"height_A": 1.65, "neighbours_A": {"Si": [2.29, 2.32, 2.35, 2.35]}, "next_atom_beyond_those_A": 3.3, "Voronoi_volume_A3": 19.1}, "nearest_atom_to_that_site_now_A": 1.75, "Ge_to_that_A": 1.75, "levels": {"r²SCAN": {"highest_filled": {"eV": 0.02, "share_near_the_defect": 0.48}, "lowest_empty": {"eV": 0.81, "share_near_the_defect": 0.41}}, "HSE06": {"highest_filled": {"eV": 0.12, "share_near_the_defect": 0.5}, "lowest_empty": {"eV": 1.14, "share_near_the_defect": 0.42}}}, "over_the_lowest_form_eV": {"r²SCAN": 0.03}}, {"form": "C", "Ge": {"height_A": 0.56, "neighbours_A": {"Si": [2.44, 2.44, 2.44, 2.65]}, "next_atom_beyond_those_A": 3.49, "Voronoi_volume_A3": 20.9, "from_the_nearest_Si_site_A": 0.58, "moment_muB": -0.0}, "emptiest_Si_site_before_it_was_emptied": {"height_A": 1.65, "neighbours_A": {"Si": [2.29, 2.32, 2.35, 2.35]}, "next_atom_beyond_those_A": 3.3, "Voronoi_volume_A3": 19.1}, "nearest_atom_to_that_site_now_A": 1.8, "Ge_to_that_A": 1.84, "levels": {"r²SCAN": {"highest_filled": {"eV": -0.01, "share_near_the_defect": 0.43}, "lowest_empty": {"eV": 0.8, "share_near_the_defect": 0.39}}}, "over_the_lowest_form_eV": {"r²SCAN": 0.05}}, {"form": "D", "Ge": {"height_A": 1.33, "neighbours_A": {"Si": [2.39, 2.39, 2.41, 2.44]}, "next_atom_beyond_those_A": 3.49, "Voronoi_volume_A3": 20.8, "from_the_nearest_Si_site_A": 0.32, "moment_muB": -0.0}, "emptiest_Si_site_before_it_was_emptied": {"height_A": 1.65, "neighbours_A": {"Si": [2.29, 2.32, 2.35, 2.35]}, "next_atom_beyond_those_A": 3.3, "Voronoi_volume_A3": 19.1}, "nearest_atom_to_that_site_now_A": 1.78, "Ge_to_that_A": 2.98, "levels": {"r²SCAN": {"highest_filled": {"eV": -0.03, "share_near_the_defect": 0.44}, "lowest_empty": {"eV": 0.76, "share_near_the_defect": 0.41}}}, "over_the_lowest_form_eV": {"r²SCAN": 0.14}}, {"form": "E", "Ge": {"height_A": 2.08, "neighbours_A": {"Si": [2.42, 2.43, 2.54, 2.96]}, "next_atom_beyond_those_A": 3.66, "Voronoi_volume_A3": 25.0, "from_the_nearest_Si_site_A": 0.44}, "emptiest_Si_site_before_it_was_emptied": {"height_A": 0.0, "neighbours_A": {"Si": [2.34, 2.34, 2.42, 2.42]}, "next_atom_beyond_those_A": 3.85, "Voronoi_volume_A3": 21.9}, "nearest_atom_to_that_site_now_A": 2.1, "Ge_to_that_A": 2.25, "levels": {"r²SCAN": {"highest_filled": {"eV": -0.28, "share_near_the_defect": 0.14}, "lowest_empty": {"eV": 0.58, "share_near_the_defect": 0.47}}}, "over_the_lowest_form_eV": {"r²SCAN": 0.59}}, {"form": "F", "Ge": {"height_A": 1.81, "neighbours_A": {"Si": [2.36, 2.41, 2.48]}, "next_atom_beyond_those_A": 2.96, "Voronoi_volume_A3": 21.8, "from_the_nearest_Si_site_A": 0.43}, "emptiest_Si_site_before_it_was_emptied": {"height_A": 1.19, "neighbours_A": {"Si": [2.34, 2.35, 2.35, 2.38]}, "next_atom_beyond_those_A": 3.66, "Voronoi_volume_A3": 20.9}, "nearest_atom_to_that_site_now_A": 2.04, "Ge_to_that_A": 2.1, "levels": {"r²SCAN": {"highest_filled": {"eV": -0.26, "share_near_the_defect": 0.2}, "lowest_empty": {"eV": 0.62, "share_near_the_defect": 0.43}}}, "over_the_lowest_form_eV": {"r²SCAN": 0.73}}, {"form": "G", "Ge": {"height_A": 1.11, "neighbours_A": {"Si": [2.37, 2.4, 2.41, 2.41]}, "next_atom_beyond_those_A": 3.61, "Voronoi_volume_A3": 21.8, "from_the_nearest_Si_site_A": 0.09}, "emptiest_Si_site_before_it_was_emptied": {"height_A": 1.19, "neighbours_A": {"Si": [2.34, 2.35, 2.35, 2.38]}, "next_atom_beyond_those_A": 3.66, "Voronoi_volume_A3": 20.9}, "nearest_atom_to_that_site_now_A": 2.02, "Ge_to_that_A": 3.82, "levels": {"r²SCAN": {"highest_filled": {"eV": -0.27, "share_near_the_defect": 0.15}, "lowest_empty": {"eV": 0.65, "share_near_the_defect": 0.4}}}, "over_the_lowest_form_eV": {"r²SCAN": 0.85}}, {"form": "H", "Ge": {"height_A": 0.09, "neighbours_A": {"Si": [2.41, 2.46, 2.47]}, "next_atom_beyond_those_A": 3.49, "Voronoi_volume_A3": 26.6, "from_the_nearest_Si_site_A": 0.33}, "emptiest_Si_site_before_it_was_emptied": {"height_A": 2.2, "neighbours_A": {"Si": [2.36, 2.36, 2.4, 2.42]}, "next_atom_beyond_those_A": 3.74, "Voronoi_volume_A3": 20.8}, "nearest_atom_to_that_site_now_A": 2.16, "Ge_to_that_A": 2.27, "levels": {"r²SCAN": {"highest_filled": {"eV": -0.18, "share_near_the_defect": 0.33}, "lowest_empty": {"eV": 0.32, "share_near_the_defect": 0.5}}}, "over_the_lowest_form_eV": {"r²SCAN": 0.95}}, {"form": "I", "Ge": {"height_A": 1.77, "neighbours_A": {"Si": [2.3, 2.36, 2.36, 2.39]}, "next_atom_beyond_those_A": 3.14, "Voronoi_volume_A3": 19.5, "from_the_nearest_Si_site_A": 0.27}, "emptiest_Si_site_before_it_was_emptied": {"height_A": 1.19, "neighbours_A": {"Si": [2.34, 2.35, 2.35, 2.38]}, "next_atom_beyond_those_A": 3.66, "Voronoi_volume_A3": 20.9}, "nearest_atom_to_that_site_now_A": 2.04, "Ge_to_that_A": 3.91, "levels": {"r²SCAN": {"highest_filled": {"eV": -0.27, "share_near_the_defect": 0.18}, "lowest_empty": {"eV": 0.64, "share_near_the_defect": 0.38}}}, "over_the_lowest_form_eV": {"r²SCAN": 0.98}}, {"form": "J", "Ge": {"height_A": 1.3, "neighbours_A": {"Si": [2.4, 2.46, 2.49, 2.51]}, "next_atom_beyond_those_A": 3.63, "Voronoi_volume_A3": 23.2, "from_the_nearest_Si_site_A": 0.29, "moment_muB": -0.0}, "emptiest_Si_site_before_it_was_emptied": {"height_A": 2.2, "neighbours_A": {"Si": [2.36, 2.36, 2.4, 2.42]}, "next_atom_beyond_those_A": 3.74, "Voronoi_volume_A3": 20.8}, "nearest_atom_to_that_site_now_A": 2.11, "Ge_to_that_A": 3.54, "levels": {"r²SCAN": {"highest_filled": {"eV": -0.19, "share_near_the_defect": 0.29}, "lowest_empty": {"eV": 0.38, "share_near_the_defect": 0.46}}}, "over_the_lowest_form_eV": {"r²SCAN": 1.09}}], "main_hops": [{"hop": 1, "between_forms": ["F", "A"], "atoms_that_move_A": [["Ge", 2.12]], "Ge_at_the_top": {"height_A": 1.46, "neighbours_A": {"Si": [2.59, 2.7, 2.7, 2.71, 2.79, 2.98]}, "next_atom_beyond_those_A": 3.41, "Voronoi_volume_A3": 21.0, "moment_muB": -0.0}, "levels": {"r²SCAN": {"highest_filled": {"eV": 0.06, "share_near_the_defect": 0.47}, "lowest_empty": {"eV": 0.43, "share_near_the_defect": 0.47}}}, "top_over_its_two_ends_eV": {"r²SCAN": [0.39, 1.12]}, "top_over_the_lowest_form_eV": {"r²SCAN": 1.12}}, {"hop": 2, "between_forms": ["D", "I"], "atoms_that_move_A": [["Si", 2.17]], "Si_at_the_top": {"height_A": 1.45, "neighbours_A": {"Si": [2.54, 2.62, 2.65, 2.68, 2.72, 2.91]}, "next_atom_beyond_those_A": 3.41, "Voronoi_volume_A3": 19.8}, "levels": {"r²SCAN": {"highest_filled": {"eV": 0.0, "share_near_the_defect": 0.52}, "lowest_empty": {"eV": 0.32, "share_near_the_defect": 0.51}}, "HSE06": {"highest_filled": {"eV": 0.06, "share_near_the_defect": 0.52}, "lowest_empty": {"eV": 0.62, "share_near_the_defect": 0.53}}}, "top_over_its_two_ends_eV": {"r²SCAN": [1.28, 0.44]}, "top_over_the_lowest_form_eV": {"r²SCAN": 1.42}}, {"hop": 3, "between_forms": ["E", "H"], "atoms_that_move_A": [["Ge", 2.16]], "Ge_at_the_top": {"height_A": 0.99, "neighbours_A": {"Si": [2.52, 2.56, 2.9, 2.94, 3.16, 3.2]}, "next_atom_beyond_those_A": 3.85, "Voronoi_volume_A3": 24.6, "moment_muB": 0.01}, "levels": {"r²SCAN": {"highest_filled": {"eV": 0.12, "share_near_the_defect": 0.46}, "lowest_empty": {"eV": 0.33, "share_near_the_defect": 0.47}, "cell_moment_muB": 0.8}}, "top_over_its_two_ends_eV": {"r²SCAN": [1.06, 0.7]}, "top_over_the_lowest_form_eV": {"r²SCAN": 1.65}}, {"hop": 4, "between_forms": ["one that isn't listed", "one that isn't listed"], "atoms_that_move_A": [["Si", 2.63]], "Si_at_the_top": {"height_A": 3.02, "neighbours_A": {"Si": [2.5, 2.53, 2.81, 2.88, 2.88, 3.06]}, "next_atom_beyond_those_A": 3.87, "Voronoi_volume_A3": 21.4, "moment_muB": 0.0}, "levels": {"r²SCAN": {"highest_filled": {"eV": -0.1, "share_near_the_defect": 0.49}, "lowest_empty": {"eV": 0.24, "share_near_the_defect": 0.48}}, "HSE06": {"highest_filled": {"eV": 0.39, "share_near_the_defect": 0.53}, "lowest_empty": {"eV": 0.52, "share_near_the_defect": 0.51}, "cell_moment_muB": 0.4}}, "top_over_the_lowest_form_eV": {"r²SCAN": 1.73}}, {"hop": 5, "between_forms": ["G", "J"], "atoms_that_move_A": [["Si", 2.05], ["Si", 1.96]], "Si_at_the_top": {"height_A": 1.23, "neighbours_A": {"Si": [2.38, 2.4, 2.44, 2.7]}, "next_atom_beyond_those_A": 3.51, "Voronoi_volume_A3": 22.4, "moment_muB": 0.04}, "levels": {"r²SCAN": {"highest_filled": {"eV": 0.12, "share_near_the_defect": 0.52}, "lowest_empty": {"eV": 0.15, "share_near_the_defect": 0.53}, "cell_moment_muB": 0.4}, "HSE06": {"highest_filled": {"eV": -0.03, "share_near_the_defect": 0.44}, "lowest_empty": {"eV": 0.32, "share_near_the_defect": 0.56}}}, "top_over_its_two_ends_eV": {"r²SCAN": [0.93, 0.69]}, "top_over_the_lowest_form_eV": {"r²SCAN": 1.79}}], "lowest_route_along_[1-10]": {"hops_in_a_repeat": 19, "repeat_A": {"[1-10]": 3.85, "[11-6]": 0.0}, "highest_hop": 2, "migration_barrier_eV": {"r²SCAN": 1.42, "HSE06": 1.51, "DD-PBE0": 1.33, "PBEsol": 1.09}}, "lowest_route_along_[11-6]": {"hops_in_a_repeat": 25, "repeat_A": {"[1-10]": 1.93, "[11-6]": 8.39}, "highest_hop": 5, "migration_barrier_eV": {"r²SCAN": 1.79, "HSE06": 1.98, "DD-PBE0": 1.73, "PBEsol": 1.46}}}], "result": {"in the perfect crystal": {"migration_barrier_eV": {"r²SCAN": 0.52, "HSE06": 0.61, "DD-PBE0": 0.57, "PBEsol": 0.34}}, "along [1-10]": {"migration_barrier_eV": {"r²SCAN": 1.42, "HSE06": 1.51, "DD-PBE0": 1.33, "PBEsol": 1.09}}, "along [11-6]": {"migration_barrier_eV": {"r²SCAN": 1.79, "HSE06": 1.98, "DD-PBE0": 1.73, "PBEsol": 1.46}}, "segregation_energy_eV_negative_if_bound": {"r²SCAN": -1.09, "HSE06": -1.13, "DD-PBE0": -0.99, "PBEsol": -0.91}, "easiest_top_over_the_lowest_state_in_the_perfect_crystal_eV": {"r²SCAN": 0.33, "HSE06": 0.38, "DD-PBE0": 0.34, "PBEsol": 0.18}, "easiest_direction_less_the_perfect_crystal_eV": {"r²SCAN": 0.91, "HSE06": 0.9, "DD-PBE0": 0.76, "PBEsol": 0.75}, "agreement": "The methods agree on the sign. In r²SCAN, HSE06, DD-PBE0 and PBEsol the migration barrier is higher along the boundary. They span 0.16 eV, or 18% of the largest.", "with_the_segregation_energy_counted": {"about": "That difference plus the segregation energy is the change in the activation energy of the flux that this defect carries, while it's dilute and in equilibrium with the perfect crystal. A strongly bound one soon fills its sites, and then gains less. Another defect may carry more.", "easiest_direction_less_the_perfect_crystal_eV": {"r²SCAN": -0.19, "HSE06": -0.23, "DD-PBE0": -0.23, "PBEsol": -0.16}, "agreement": "The methods agree on the sign. In r²SCAN, HSE06, DD-PBE0 and PBEsol that flux has a lower activation energy along the boundary. They span 0.07 eV, or 30% of the largest."}, "log10_rates": {"about": "The common logarithm of (kT/h) exp(−E/kT), per second, with that migration barrier as E. The prefactor is assumed, and entropies and correlation are left out, so it may be off by a few powers of ten. It's for a defect that is already there.", "at_400_C": {"easiest direction": {"r²SCAN": 2.5, "HSE06": 1.8, "DD-PBE0": 3.2, "PBEsol": 5.0, "spread": 3.2}, "perfect crystal": {"r²SCAN": 9.3, "HSE06": 8.6, "DD-PBE0": 8.9, "PBEsol": 10.6, "spread": 2.0}}, "at_1000_C": {"easiest direction": {"r²SCAN": 7.8, "HSE06": 7.4, "DD-PBE0": 8.2, "PBEsol": 9.1, "spread": 1.7}, "perfect crystal": {"r²SCAN": 11.4, "HSE06": 11.0, "DD-PBE0": 11.2, "PBEsol": 12.1, "spread": 1.1}}}}, "structures": {"of": "Ge in place of Si, with one Si vacancy, at the boundary, relaxed in r²SCAN", "cell_A": [[5.7745, 8.3901, 0.0], [-5.7745, 8.3901, 0.0], [0.0, 0.0, 32.5489]], "boundary_at_z_A": 16.27, "symbols": "Si Si Si Si Si Si Si Si Si Si Si Si Si Si Si Si Si Si Si Si Si Si Si Si Si Si Si Si Si Si Si Si Si Si Si Si Si Si Si Si Si Si Si Si Si Si Si Si Si Si Si Si Si Si Si Si Si Si Si Si Si Si Si Si Si Si Si Si Si Si Si Si Si Si Si Si Si Si Si Si Si Si Si Si Si Si Si Si Si Si Si Si Si Si Si Si Si Si Si Si Si Si Si Si Si Si Si Si Si Si Si Si Si Si Si Si Si Si Si Si Si Si Si Si Si Si Si Si Si Si Si Si Si Si Si Si Si Si Si Si Si Si Si Si Si Si Si Si Si Si Si Si Si Si Ge", "lowest_form_A": [[1.92, 5.89, 0.0], [0.0, 4.56, 0.0], [1.92, 0.4, 1.19], [1.92, 7.52, 1.65], [1.92, 7.52, 30.9], [1.92, 0.4, 31.36], [0.0, 14.28, 0.0], [-1.92, 12.95, 0.0], [0.0, 8.79, 1.19], [0.0, 15.91, 1.65], [0.0, 15.91, 30.9], [0.0, 8.79, 31.36], [3.85, 14.28, 0.0], [1.92, 12.95, 0.0], [3.85, 8.79, 1.19], [3.85, 15.91, 1.65], [3.85, 15.91, 30.9], [3.85, 8.79, 31.36], [0.0, 3.57, 2.22], [1.93, 2.26, 2.62], [1.92, 6.6, 3.76], [-0.0, 5.26, 3.92], [1.93, 1.36, 4.85], [0.0, 0.04, 5.2], [0.0, 4.4, 6.13], [1.93, 3.08, 6.48], [1.92, 7.54, 7.37], [0.01, 6.2, 7.68], [1.93, 2.22, 8.69], [0.0, 0.88, 8.94], [0.01, 5.33, 9.87], [1.95, 4.01, 10.24], [1.92, 8.37, 11.1], [-0.02, 7.07, 11.48], [1.96, 3.13, 12.46], [0.0, 1.83, 12.52], [-0.02, 6.12, 13.64], [1.91, 4.86, 14.07], [-0.01, 0.89, 14.6], [0.01, 2.51, 16.24], [1.98, 3.77, 16.18], [0.01, 7.95, 17.4], [0.01, 0.86, 17.88], [1.95, 4.78, 18.4], [0.02, 6.09, 18.81], [0.01, 1.79, 19.98], [1.94, 3.12, 20.11], [0.01, 7.01, 21.02], [1.92, 8.34, 21.42], [1.93, 3.99, 22.32], [0.0, 5.3, 22.66], [0.0, 0.85, 23.58], [1.93, 2.18, 23.86], [0.0, 6.18, 24.87], [1.92, 7.52, 25.17], [1.93, 3.06, 26.07], [0.0, 4.38, 26.42], [0.0, 0.03, 27.34], [1.93, 1.35, 27.71], [-0.0, 5.25, 28.62], [1.92, 6.59, 28.79], [1.93, 2.26, 29.93], [0.0, 3.56, 30.33], [-1.92, 11.96, 2.21], [-0.0, 10.65, 2.62], [0.0, 14.99, 3.76], [-1.92, 13.65, 3.92], [-0.0, 9.76, 4.85], [-1.92, 8.44, 5.28], [-1.92, 12.79, 6.12], [-0.0, 11.47, 6.48], [0.0, 15.93, 7.37], [-1.92, 14.6, 7.66], [-0.01, 10.61, 8.69], [-1.92, 9.3, 9.14], [-1.92, 13.72, 9.86], [-0.02, 12.4, 10.24], [0.0, 16.76, 11.1], [-1.92, 15.45, 11.46], [-0.04, 11.52, 12.46], [-1.92, 10.24, 13.17], [-1.92, 14.53, 13.66], [0.02, 13.26, 14.07], [-1.92, 16.36, 15.08], [-1.93, 10.74, 15.72], [-0.06, 12.16, 16.18], [-1.93, 16.37, 17.44], [-1.93, 9.26, 17.61], [-0.03, 13.17, 18.4], [-1.93, 14.5, 18.83], [-1.93, 10.18, 19.78], [-0.02, 11.5, 20.11], [-1.93, 15.41, 21.05], [0.0, 16.73, 21.42], [-0.01, 12.38, 22.32], [-1.93, 13.7, 22.68], [-1.93, 9.24, 23.5], [-0.01, 10.57, 23.86], [-1.93, 14.57, 24.88], [0.0, 15.91, 25.17], [-0.0, 11.45, 26.07], [-1.93, 12.77, 26.42], [-1.93, 8.42, 27.31], [-0.0, 9.74, 27.71], [-1.92, 13.64, 28.63], [0.0, 14.98, 28.79], [-0.0, 10.65, 29.93], [-1.92, 11.95, 30.34], [1.92, 11.96, 2.22], [3.85, 10.65, 2.61], [3.85, 15.0, 3.78], [1.93, 13.65, 3.92], [3.85, 9.76, 4.83], [1.92, 8.43, 5.2], [1.92, 12.79, 6.13], [3.85, 11.47, 6.46], [3.85, 15.95, 7.5], [1.92, 14.6, 7.68], [3.85, 10.6, 8.65], [1.92, 9.27, 8.94], [1.92, 13.72, 9.88], [3.85, 12.42, 10.18], [3.85, 16.85, 11.42], [1.94, 15.46, 11.49], [3.85, 11.55, 12.36], [1.92, 10.22, 12.51], [1.94, 14.53, 13.66], [3.85, 13.22, 14.07], [1.96, 9.3, 14.59], [1.82, 16.35, 15.06], [1.92, 10.9, 16.25], [3.85, 12.22, 16.26], [1.91, 16.33, 17.39], [1.91, 9.25, 17.88], [3.85, 13.2, 18.45], [1.9, 14.47, 18.8], [1.92, 10.18, 19.98], [3.85, 11.51, 20.14], [1.92, 15.4, 21.02], [3.85, 16.74, 21.3], [3.85, 12.38, 22.34], [1.92, 13.69, 22.66], [1.92, 9.24, 23.58], [3.85, 10.57, 23.88], [1.92, 14.57, 24.86], [3.85, 15.91, 25.12], [3.85, 11.45, 26.08], [1.92, 12.77, 26.41], [1.92, 8.42, 27.34], [3.85, 9.74, 27.71], [1.92, 13.64, 28.62], [3.85, 14.98, 28.78], [3.85, 10.65, 29.94], [1.92, 11.95, 30.33], [0.04, 7.99, 15.03]], "top_of_the_easiest_route_A": [[1.92, 5.89, 0.0], [0.0, 4.56, 0.0], [1.92, 0.4, 1.19], [1.92, 7.52, 1.65], [1.92, 7.52, 30.9], [1.92, 0.4, 31.36], [0.0, 14.28, 0.0], [-1.92, 12.95, 0.0], [0.0, 8.79, 1.19], [0.0, 15.91, 1.65], [0.0, 15.91, 30.9], [0.0, 8.79, 31.36], [3.85, 14.28, 0.0], [1.92, 12.95, 0.0], [3.85, 8.79, 1.19], [3.85, 15.91, 1.65], [3.85, 15.91, 30.9], [3.85, 8.79, 31.36], [0.01, 3.56, 2.21], [1.94, 2.26, 2.6], [1.95, 6.59, 3.76], [0.02, 5.25, 3.91], [1.96, 1.36, 4.82], [0.03, 0.04, 5.19], [0.04, 4.38, 6.12], [1.96, 3.07, 6.46], [1.97, 7.53, 7.38], [0.04, 6.19, 7.65], [1.98, 2.2, 8.66], [0.05, 0.86, 8.94], [0.06, 5.32, 9.86], [2.0, 4.03, 10.18], [1.99, 8.35, 11.14], [0.06, 7.03, 11.49], [2.03, 3.18, 12.37], [0.09, 1.86, 12.45], [0.06, 6.12, 13.71], [1.98, 4.82, 14.12], [0.11, 7.99, 15.12], [0.02, 2.38, 16.38], [1.92, 3.81, 16.33], [0.02, 8.02, 17.49], [1.98, 4.96, 18.44], [-0.01, 6.15, 18.88], [-0.24, 1.64, 19.72], [1.78, 3.08, 20.01], [-0.04, 7.06, 21.08], [1.87, 8.39, 21.48], [1.82, 3.95, 22.27], [-0.05, 5.32, 22.69], [-0.04, 0.88, 23.59], [1.88, 2.21, 23.88], [-0.04, 6.19, 24.9], [1.88, 7.53, 25.2], [1.89, 3.08, 26.09], [-0.03, 4.39, 26.44], [-0.04, 0.03, 27.33], [1.89, 1.35, 27.71], [-0.02, 5.25, 28.64], [1.9, 6.59, 28.8], [1.91, 2.26, 29.94], [-0.01, 3.56, 30.34], [-1.91, 11.95, 2.21], [0.02, 10.65, 2.61], [0.02, 14.98, 3.75], [-1.9, 13.64, 3.92], [0.03, 9.74, 4.83], [-1.9, 8.42, 5.2], [-1.89, 12.78, 6.13], [0.04, 11.46, 6.46], [0.05, 15.92, 7.35], [-1.87, 14.59, 7.67], [0.05, 10.58, 8.67], [-1.88, 9.25, 8.95], [-1.85, 13.73, 9.89], [0.07, 12.38, 10.21], [0.06, 16.74, 11.11], [-1.86, 15.43, 11.56], [0.09, 11.51, 12.42], [-1.85, 10.19, 12.55], [-1.85, 14.56, 13.83], [0.06, 13.2, 14.12], [-1.82, 9.26, 14.65], [-1.71, 16.43, 15.3], [-1.91, 10.9, 16.3], [0.03, 12.21, 16.32], [-0.9, 16.98, 17.73], [-2.03, 9.24, 17.91], [-0.04, 13.29, 18.48], [-1.87, 14.79, 18.86], [-2.02, 10.2, 19.98], [-0.11, 11.56, 20.15], [-1.97, 15.46, 21.12], [-0.05, 16.78, 21.42], [-0.06, 12.4, 22.35], [-2.02, 13.67, 22.66], [-1.97, 9.26, 23.61], [-0.05, 10.6, 23.9], [-1.99, 14.56, 24.87], [-0.05, 15.91, 25.15], [-0.04, 11.47, 26.1], [-1.96, 12.78, 26.44], [-1.95, 8.42, 27.35], [-0.03, 9.75, 27.72], [-1.94, 13.64, 28.64], [-0.02, 14.98, 28.79], [-0.01, 10.65, 29.94], [-1.94, 11.95, 30.34], [1.94, 11.95, 2.21], [3.86, 10.65, 2.6], [3.87, 14.98, 3.75], [1.95, 13.64, 3.91], [3.88, 9.75, 4.82], [1.96, 8.42, 5.21], [1.96, 12.77, 6.11], [3.88, 11.46, 6.45], [3.89, 15.92, 7.36], [1.97, 14.58, 7.64], [3.9, 10.58, 8.66], [1.98, 9.25, 8.97], [1.98, 13.71, 9.84], [3.9, 12.4, 10.18], [3.91, 16.74, 11.11], [1.98, 15.41, 11.48], [3.91, 11.54, 12.37], [2.02, 10.16, 12.61], [1.99, 14.48, 13.69], [3.92, 13.19, 14.1], [2.08, 9.24, 14.74], [2.04, 16.35, 15.08], [1.97, 10.88, 16.36], [3.9, 12.18, 16.32], [1.71, 16.41, 17.41], [2.04, 9.2, 17.99], [3.84, 13.25, 18.47], [1.9, 14.56, 18.85], [1.85, 10.22, 20.02], [3.78, 11.54, 20.16], [1.87, 15.44, 21.07], [3.8, 16.76, 21.44], [3.81, 12.4, 22.36], [1.87, 13.71, 22.68], [1.88, 9.27, 23.64], [3.81, 10.6, 23.9], [1.88, 14.58, 24.89], [3.81, 15.92, 25.18], [3.82, 11.47, 26.1], [1.89, 12.78, 26.43], [1.9, 8.43, 27.36], [3.82, 9.75, 27.72], [1.9, 13.64, 28.64], [3.83, 14.98, 28.8], [3.84, 10.65, 29.94], [1.91, 11.95, 30.34], [0.15, 0.91, 14.55]]}, "notes_on_the_results": {"doubts": ["For Ge in place of Si, with one Si vacancy, at the boundary: the final single point at its lowest form is magnetic, which lowers it by 0.06 eV in r²SCAN, and it wasn't relaxed in that state.", "For Ge in place of Si, with one Si vacancy, at the boundary: in DD-PBE0, the program doubts its electronic state at its highest point along [11-6]."]}, "run_times": ["search for forms and paths on the learned potential PET-MAD, 3 runs (155 to 215 atoms): 3 to 2,644 s each on 16 vCPUs (AMD EPYC, AMD EPYC 9755, Intel Xeon).", "r²SCAN relaxations of forms, paths and saddles in the DFT code, 86 runs (155 to 215 atoms): 139 to 5,167 s each on 8 vCPUs (AMD EPYC, Intel Xeon).", "search for forms and paths on the learned potential PET-MAD, 36 runs (155 to 215 atoms): 2 to 1,351 s each on 8 vCPUs (AMD EPYC, AMD EPYC 9755, Intel Xeon).", "r²SCAN relaxations of forms, paths and saddles in the DFT code, 21 runs (155 atoms): 14 to 88 s each on one H100.", "force constants on the learned potential PET-MAD, from which DFT's optimiser starts, 5 runs (155 atoms): 36 to 124 s each on 8 vCPUs (AMD EPYC 9755, Intel Xeon).", "r²SCAN single point, with a search for lower electronic states, in the DFT code, 16 runs (155 to 156 atoms): 242 to 5,646 s each on 8 vCPUs (AMD EPYC, AMD EPYC 9755, Intel Xeon).", "HSE06 stresses of the perfect crystal, for its lattice, in the DFT code (2 atoms): 7 s on 16 vCPUs (AMD EPYC).", "HSE06 single point, with a search for lower electronic states, in the DFT code, 2 runs (155 atoms): 1,698 to 2,617 s each on 16 vCPUs (AMD EPYC, AMD EPYC 9755).", "HSE06 single point, with a search for lower electronic states, in the DFT code, 5 runs (155 to 216 atoms): 27 to 71 s each on one H100.", "r²SCAN electronic permittivity of the perfect crystal (2 atoms): 3 s on 16 vCPUs (AMD EPYC).", "DD-PBE0 stresses of the perfect crystal, for its lattice, in the DFT code (2 atoms): 12 s on 16 vCPUs (AMD EPYC).", "DD-PBE0 single point, with a search for lower electronic states, in the DFT code, 2 runs (155 atoms): 1,737 to 1,834 s each on 16 vCPUs (AMD EPYC, Intel Xeon 6975P-C).", "DD-PBE0 single point, with a search for lower electronic states, in the DFT code, 5 runs (155 to 215 atoms): 20 to 65 s each on one H100.", "PBEsol stresses of the perfect crystal, for its lattice, in the DFT code (2 atoms): 3 s on 16 vCPUs (AMD EPYC).", "PBEsol single point, with a search for lower electronic states, in the DFT code, 9 runs (155 to 216 atoms): 159 to 564 s each on 8 vCPUs (AMD EPYC, AMD EPYC 9755, Intel Xeon).", "HSE06 single point, with a search for lower electronic states, in the DFT code, 2 runs (156 to 215 atoms): 19 to 29 s each on one H200.", "r²SCAN band edges of the perfect crystal (2 atoms): 3 s on 16 vCPUs (AMD EPYC).", "HSE06 band edges of the perfect crystal (2 atoms): 5 s on 16 vCPUs (AMD EPYC).", "DD-PBE0 band edges of the perfect crystal (2 atoms): 5 s on 16 vCPUs (AMD EPYC).", "PBEsol band edges of the perfect crystal (2 atoms): 3 s on 16 vCPUs (AMD EPYC).", "r²SCAN relaxations of forms, paths and saddles in the DFT code (215 atoms): 4,975 s on 32 vCPUs (Intel Xeon).", "r²SCAN single point, with a search for lower electronic states, in the DFT code, 2 runs (215 to 216 atoms): 16 to 17 s each on one H200.", "r²SCAN single point, with a search for lower electronic states, in the DFT code, 4 runs (215 atoms): 15 to 79 s each on one H100.", "DD-PBE0 single point, with a search for lower electronic states, in the DFT code, 2 runs (215 to 216 atoms): 23 to 28 s each on one H200."]}